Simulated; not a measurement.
{"material": "Fm-3m TaN(100) on P31c Si₃N₄(10-10)", "family": "metals on semiconductors and insulators", "design": {"substrate": "Si3N4 P31c", "film": "TaN Fm-3m", "fit": 1}, "method": "One abrupt interface between two stoichiometric slabs in vacuum, at 0 K, with the film strained to the substrate. Indices are on the axes of each space group's standard setting. Each crystal was relaxed beforehand in r²SCAN+rVV10 in VASP. The learned potential PET-MAD ranked its faces and endings, and with D3 chose the arrangement, and but for magnetic metals and some other magnets set the film's thinning and inner displacements and each slab's far face, which DFT holds as they are. r²SCAN+rVV10 in our DFT code (PAW, 480 eV, dipole correction) relaxed up to 6 Å on each side of the interface, and the same atoms of each slab alone, for up to three pairs of endings. The values are those of the pair with the highest work of separation less the cost of its two cuts, which is the potential's less what the bare slabs gain in DFT. Band edges are those of the unstrained bulk crystals in HSE06, plus any spin–orbit shift from r²SCAN in VASP, lined up by the atoms' potentials in each slab's middle, and followed to the interface along any field there.", "check_against_measurements": {"summary": "The barriers were compared with published measurements on 249 pairs, whatever face was measured and with a pair's two barriers related by its measured gap, and were 0.45 eV off for electrons and 0.53 for holes (root mean square), with the largest misses on wide gaps. Their differences between two substrates under one metal beat predicting none, though for electrons only narrowly without the gaps of over 5 eV, but those between two metals on one substrate didn't: they were 0.44 eV off against 0.38, though 70% of those measured at 0.2 eV or more had the right sign. The works were compared with those of 62 pairs, mostly from liquid drops on ceramics or glass and then raised by 28% (the median by which the solid metals' calculated surface energies exceed their liquids' measured surface tensions), and were 0.76 J/m² too high on average, most of all on nitrides, SiC and diamond, and their differences were worse than predicting none (1.04 against 0.54 J/m²). The dipole is unchecked. Where two metals' barriers were calculated to differ by 0.65 eV or more, the measured difference was typically a third of that, so a ranking of metals is the calculation's, and may not hold in real contacts. The 25 electron barriers that were calculated at 0.6 eV or less, with 1.5 eV or more for holes, were 0.5 eV too low on average. About a fifth of the library was added after this comparison: most of its magnets, ordered alloys and semimetals, every crystal of over 24 atoms, and those with Pr, Nd or a noble gas. Eleven electron barriers with those metals, seven of them Cr's, were then 0.77 eV off, or 0.43 without Cr on BN, which was 2.2 eV too low. Three more were stopped unfinished.", "properties": {"electron barrier": {"bar": "missed, with an error in a change of substrate of 0.63 eV, against a bar of 0.40 and 1.31 for predicting no change", "least_change_taken_as_resolved": "0.65 eV"}, "hole barrier": {"bar": "missed, with an error in a change of substrate of 0.80 eV, against a bar of 0.40 and 1.71 for predicting no change", "least_change_taken_as_resolved": "0.8 eV"}}, "failed": {"a barrier's change between two metals on one substrate": "an error of 0.44 eV, against a bar of 0.40 and 0.38 for predicting no change", "work of separation": "an error in a change of 1.04 J/m², against a bar of 0.45 and 0.54 for predicting no change"}}, "known_limit": "Against measurements of liquid metals on crystals with a gap, this method's works of separation did worse than predicting no change. They are those of ideal, clean faces, and can be many times the measured ones, above all on diamond, SiC and nitrides.", "warnings": ["Only those faces of Si₃N₄ that have small cells were tried, so it may have one of lower energy.", "Nothing tests how far the two crystals would react in time, or whether this interface could be grown. Other faces, endings or oxygen contents can give very different values."], "caution": "Some of these results are doubtful; see the notes after them.", "substrate": {"formula": "Si3N4", "space_group": "P31c", "lattice_lengths_A": [7.744, 7.744, 5.614], "face": "(10-10)", "cells_in_the_ending": 1, "outer_planes_before_relaxing": "N₂, Si₂N at 0.5 Å, Si at 1.1 Å, Si at 1.7 Å (the cut goes through a plane of N₄, and leaves it partly filled, with N₂)", "on_the_relaxed_bare_face": "each element's outermost atom lies at a depth of 0.0 Å for N and 0.7 Å for Si", "hse06_gap_eV": 6.14, "r2scan_rvv10_gap_without_spin_orbit_coupling_eV": 5.31, "spin_orbit_coupling_included": false, "bare_ionisation_energy_eV": 8.44, "bare_electron_affinity_eV": 2.29}, "film": {"formula": "TaN", "space_group": "Fm-3m", "lattice_lengths_A": [4.389, 4.389, 4.389], "face": "(100)", "cells_in_the_ending": 1, "outer_planes_before_relaxing": "TaN, TaN at 2.2 Å", "on_the_relaxed_bare_face": "each element's outermost atom lies at a depth of 0.0 Å for N and 0.4 Å for Ta", "note": "The lattice lengths are the unstrained crystal's, and the bare levels the strained film's.", "bare_work_function_eV": 3.07}, "fit": "9 cells of TaN(100) on 2 of Si₃N₄(10-10), with [011] along [1-213], in 86.9 Å² and 276 atoms; the film is strained by +3.0% and −2.6% in the plane and +0.2% along its normal", "values": {"electron_barrier_eV": 3.56, "hole_barrier_eV": 2.58, "work_of_separation_J_per_m2": 2.75, "shortest_distance_across_A": 1.68, "interface_dipole_eV": -2.79}, "standard_errors": {}, "definitions": {"electron_barrier_eV": "The substrate's conduction edge less the Fermi level.", "hole_barrier_eV": "The Fermi level less the substrate's valence edge.", "work_of_separation_J_per_m2": "The energy to part the interface into two relaxed slabs, with the film still strained.", "shortest_distance_across_A": "The shortest distance between an atom of the substrate and one of the film.", "interface_dipole_eV": "How far joining raises the film's levels against the substrate's, from where a common vacuum level puts them."}, "search": ["the learned potential PET-MAD, with D3's dispersion, relaxed 32 placings of 2 pairs of endings, and has a work of separation of 2.28 J/m² for this one", "Si₃N₄ ends, before relaxing and in one cell of its face, in N₂, Si₂N at 0.5 Å, Si at 1.1 Å, Si at 1.7 Å (the cut goes through a plane of N₄, and leaves it partly filled, with N₂)", "TaN ends, before relaxing and in one cell of its face, in TaN, TaN at 2.2 Å"], "other_endings": ["in the same DFT with Si₃N₄ ending in Si, SiN at 0.7 Å, N₄ at 1.2 Å, Si at 1.7 Å (the cut goes through a plane of Si₂, and leaves it partly filled, with Si), which ranks 0.22 J/m² behind: electron barrier 2.66 eV, hole barrier 3.48 eV, dipole −0.11 eV and work of separation 2.31 J/m², with a bare ionisation energy of 6.66 eV for Si₃N₄ and N–Si nearest across (its joined cell's furthest atom, of Ta, moved 1.19 Å; less sure, for a field in a slab and states deep in a bare slab's gap)"], "bonding": "shortest distance across 1.68 Å (N–Si, the film's atom first); contacts within 1.17 times their covalent radii and 0.7 Å of both atoms' shortest: N–Si 2.3 per nm² at 1.68–1.74 Å, Ta–N 10.4 per nm² at 1.98–2.43 Å, Ta–Si 2.3 per nm² at 2.73 Å", "structure": {"cell_A": [[5.614, 7.744, 0.0], [-5.614, 7.744, 0.0], [0.0, 0.0, 48.0]], "symbols": "N N N Si Si Si Si N N N N N Si Si Si Si N N N N N Si Si Si Si N N N N N N Si Si Si Si N N N N N Si Si Si Si N N N N N Si Si Si Si N N N N N N Si Si Si Si N N N N N Si Si Si Si N N N N N Si Si Si Si N N N N N N Si Si Si Si N N N N N Si Si Si Si N N N N N Si Si Si Si N N N N N N Si Si Si Si N N N N N Si Si Si Si N N N N N Si Si Si Si N N N N N N Si Si Si Si N N N N N Si Si Si Si N N N N N Si Si Si Si N N N Ta N Ta N Ta N Ta N Ta N Ta N Ta N Ta N Ta N Ta N Ta N Ta N Ta N Ta N Ta N Ta N Ta N Ta N Ta N Ta N Ta N Ta N Ta N Ta N Ta N Ta N Ta N Ta N Ta N Ta N Ta N Ta N Ta N Ta N Ta N Ta N Ta N Ta N Ta N Ta N Ta N Ta N Ta N Ta N Ta N Ta N Ta N Ta N Ta N Ta N Ta N Ta N Ta N Ta N", "substrate_atoms": 168, "positions_from_the_learned_potential_A": [[2.78, 3.97, 7.9], [0.84, 6.24, 7.31], [-4.1, 9.03, 7.5], [0.68, 7.75, 8.01], [1.84, 5.33, 8.2], [1.75, 2.57, 8.51], [-1.45, 11.32, 9.16], [0.14, 2.8, 9.4], [-2.6, 10.15, 9.7], [-0.17, 7.74, 9.55], [1.54, 5.55, 9.87], [-1.34, 12.81, 10.07], [-0.02, 13.92, 10.32], [-0.03, 9.18, 10.59], [2.8, 5.23, 10.99], [-2.83, 9.98, 11.35], [-4.17, 8.93, 11.57], [-1.27, 9.4, 11.85], [2.49, 3.85, 11.96], [0.18, 6.54, 12.01], [2.99, 6.52, 12.11], [1.59, 7.45, 12.47], [4.45, 6.43, 13.05], [-1.17, 9.37, 13.6], [2.81, 4.09, 13.63], [-1.28, 12.64, 13.87], [-2.59, 10.2, 14.15], [1.64, 7.74, 14.18], [4.45, 7.74, 14.18], [0.22, 2.45, 14.2], [1.53, 4.9, 14.48], [-0.0, 11.84, 14.73], [-3.97, 9.37, 14.75], [1.64, 6.43, 15.3], [4.45, 7.43, 15.88], [0.22, 6.5, 16.29], [3.02, 6.54, 16.31], [-0.32, 11.62, 16.41], [-4.08, 9.43, 16.49], [-1.28, 8.9, 16.79], [-0.0, 10.05, 17.06], [-0.0, 12.97, 17.45], [-2.81, 9.09, 17.61], [2.81, 6.17, 18.0], [1.53, 5.03, 18.27], [-1.28, 13.3, 18.57], [2.49, 7.74, 18.65], [0.22, 2.66, 18.75], [-2.59, 10.37, 18.77], [1.64, 3.56, 19.18], [-1.17, 10.3, 19.76], [-1.17, 13.24, 20.3], [-2.81, 7.97, 20.33], [-1.28, 8.77, 20.58], [3.02, 6.32, 20.86], [1.64, 3.87, 20.88], [-1.16, 11.62, 20.88], [0.22, 6.32, 20.9], [-4.08, 8.77, 21.19], [-0.0, 7.97, 21.43], [1.64, 5.5, 21.46], [1.61, 2.56, 21.95], [-1.2, 11.3, 22.58], [0.18, 2.63, 22.92], [-2.68, 10.44, 23.03], [-0.32, 7.75, 23.14], [1.55, 5.61, 23.18], [-1.26, 12.79, 23.48], [0.07, 13.85, 23.81], [-0.02, 9.11, 24.16], [2.86, 5.39, 24.28], [-2.96, 10.22, 24.71], [-4.38, 9.16, 25.29], [-1.4, 9.56, 25.16], [2.5, 4.06, 25.33], [0.26, 6.51, 25.5], [3.1, 6.72, 25.35], [1.67, 7.45, 26.1], [4.43, 6.64, 26.48], [-1.46, 9.41, 26.81], [2.71, 4.27, 27.01], [3.92, 5.42, 27.59], [-2.6, 10.39, 27.49], [-0.75, 8.08, 27.43], [-2.83, 3.97, 7.9], [0.84, 13.99, 7.31], [1.52, 9.03, 7.5], [-4.94, 7.75, 8.01], [-3.77, 5.33, 8.2], [1.75, 10.31, 8.51], [-1.45, 3.57, 9.16], [0.14, 10.54, 9.4], [3.02, 10.15, 9.7], [5.45, 7.74, 9.55], [1.54, 13.3, 9.87], [-1.34, 5.07, 10.07], [-0.02, 6.18, 10.32], [-0.03, 1.43, 10.59], [-2.82, 5.23, 10.99], [2.79, 9.98, 11.35], [1.44, 8.93, 11.57], [4.35, 9.4, 11.85], [2.49, 11.59, 11.96], [0.18, 14.29, 12.01], [-2.62, 6.52, 12.11], [-4.03, 7.45, 12.47], [-1.17, 6.43, 13.05], [-1.17, 1.63, 13.6], [-2.81, 4.09, 13.63], [-1.28, 4.9, 13.87], [3.02, 10.2, 14.15], [-3.97, 7.74, 14.18], [-1.16, 7.74, 14.18], [0.22, 10.2, 14.2], [1.53, 12.64, 14.48], [-0.0, 4.09, 14.73], [1.64, 9.37, 14.75], [-3.97, 6.43, 15.3], [-1.17, 7.43, 15.88], [0.22, 14.24, 16.29], [-2.59, 6.54, 16.31], [-0.32, 3.87, 16.41], [1.53, 9.43, 16.49], [4.34, 8.9, 16.79], [-0.0, 2.3, 17.06], [-0.0, 5.22, 17.45], [2.81, 9.09, 17.61], [-2.81, 6.17, 18.0], [1.53, 12.77, 18.27], [-1.28, 5.56, 18.57], [-3.12, 7.74, 18.65], [0.22, 10.41, 18.75], [3.02, 10.37, 18.77], [1.64, 11.3, 19.18], [-1.17, 2.56, 19.76], [-1.17, 5.5, 20.3], [2.81, 7.97, 20.33], [4.34, 8.77, 20.58], [-2.59, 6.32, 20.86], [1.64, 11.62, 20.88], [-1.16, 3.87, 20.88], [0.22, 14.07, 20.9], [1.53, 8.77, 21.19], [-0.0, 0.22, 21.43], [-3.97, 5.5, 21.46], [1.61, 10.31, 21.99], [-1.21, 3.6, 22.58], [0.18, 10.37, 23.0], [2.96, 10.46, 23.04], [5.39, 7.68, 23.12], [1.59, 13.25, 23.24], [-1.25, 5.05, 23.53], [0.04, 6.19, 23.81], [-0.07, 1.34, 24.0], [-2.74, 5.27, 24.41], [2.76, 10.08, 24.72], [1.45, 8.99, 25.12], [4.3, 9.43, 25.1], [2.71, 11.63, 25.51], [0.25, 14.13, 25.52], [-2.56, 6.65, 25.49], [-4.01, 7.22, 26.27], [-1.11, 6.61, 26.53], [-0.25, 1.74, 26.41], [-2.36, 3.84, 27.17], [-1.58, 5.37, 27.63], [-0.77, 2.94, 27.47], [5.01, 8.08, 27.37], [0.82, 2.1, 40.33], [-2.61, 10.27, 40.69], [-2.69, 10.2, 38.41], [0.74, 2.02, 38.16], [0.81, 2.08, 35.96], [-2.61, 10.26, 36.15], [-2.86, 10.2, 33.95], [0.61, 1.95, 33.77], [0.78, 2.05, 31.56], [-2.68, 10.19, 31.79], [-2.79, 10.09, 29.57], [0.66, 1.95, 29.49], [-1.68, 3.82, 40.33], [0.51, 4.25, 40.69], [0.42, 4.18, 38.41], [-1.76, 3.74, 38.16], [-1.69, 3.8, 35.96], [0.51, 4.24, 36.15], [0.44, 4.09, 33.94], [-1.8, 3.58, 33.86], [-1.94, 3.74, 31.74], [0.28, 4.14, 31.65], [0.16, 4.18, 29.04], [-1.82, 3.62, 29.7], [1.44, 13.28, 40.33], [-1.99, 5.97, 40.69], [-2.07, 5.9, 38.41], [1.36, 13.21, 38.16], [1.43, 13.26, 35.96], [-1.99, 5.96, 36.15], [-2.27, 5.73, 33.93], [1.19, 13.19, 33.68], [1.31, 13.19, 31.47], [-2.08, 5.92, 31.73], [-2.28, 5.86, 29.55], [1.24, 13.17, 29.15], [4.56, 7.26, 40.33], [-4.48, 7.69, 40.69], [-4.57, 7.62, 38.41], [4.48, 7.18, 38.16], [4.55, 7.24, 35.96], [-4.48, 7.68, 36.15], [-4.78, 7.56, 33.93], [4.26, 6.97, 33.86], [4.43, 7.17, 31.69], [-4.68, 7.61, 31.65], [-4.67, 7.52, 28.9], [4.41, 7.18, 29.64], [2.07, 8.98, 40.33], [4.25, 9.41, 40.69], [4.17, 9.34, 38.41], [1.98, 8.91, 38.16], [2.05, 8.96, 35.96], [4.25, 9.4, 36.15], [4.1, 9.16, 33.92], [1.93, 8.9, 33.7], [1.84, 8.88, 31.46], [4.09, 9.32, 31.64], [4.1, 9.24, 29.06], [1.92, 8.78, 29.26], [-0.43, 10.7, 40.33], [1.76, 11.13, 40.69], [1.67, 11.06, 38.41], [-0.51, 10.63, 38.16], [-0.44, 10.68, 35.96], [1.75, 11.12, 36.15], [1.54, 11.05, 33.96], [-0.63, 10.47, 33.73], [-0.52, 10.54, 31.51], [1.57, 11.02, 31.7], [1.68, 11.05, 29.42], [-0.53, 10.6, 29.29], [2.69, 4.68, 40.33], [-0.74, 12.85, 40.69], [-0.82, 12.78, 38.41], [2.61, 4.6, 38.16], [2.68, 4.66, 35.96], [-0.74, 12.84, 36.15], [-0.89, 12.63, 33.95], [2.58, 4.6, 33.67], [2.5, 4.57, 31.4], [-0.89, 12.71, 31.71], [-0.85, 12.71, 29.5], [1.42, 5.01, 27.79], [0.2, 6.4, 40.33], [2.38, 6.83, 40.69], [2.3, 6.76, 38.41], [0.11, 6.32, 38.16], [0.18, 6.38, 35.96], [2.38, 6.82, 36.15], [2.08, 6.7, 33.91], [-0.13, 6.17, 33.83], [0.24, 6.31, 31.69], [2.31, 6.77, 31.65], [2.23, 6.58, 28.92], [0.01, 6.33, 29.63], [-2.3, 8.12, 40.33], [-0.12, 8.55, 40.69], [-0.2, 8.48, 38.41], [-2.38, 8.04, 38.16], [-2.31, 8.1, 35.96], [-0.12, 8.54, 36.15], [-0.2, 8.34, 33.93], [-2.5, 7.98, 33.81], [-2.58, 8.02, 31.62], [-0.35, 8.38, 31.71], [-0.22, 8.46, 29.48], [-2.6, 7.95, 29.48]], "relaxed_positions_A": [[2.78, 3.97, 7.9], [0.84, 6.24, 7.31], [-4.1, 9.03, 7.5], [0.68, 7.75, 8.01], [1.84, 5.33, 8.2], [1.75, 2.57, 8.51], [-1.45, 11.32, 9.16], [0.14, 2.8, 9.4], [-2.6, 10.15, 9.7], [-0.17, 7.74, 9.55], [1.54, 5.55, 9.87], [-1.34, 12.81, 10.07], [-0.02, 13.92, 10.32], [-0.03, 9.18, 10.59], [2.8, 5.23, 10.99], [-2.83, 9.98, 11.35], [-4.17, 8.93, 11.57], [-1.27, 9.4, 11.85], [2.49, 3.85, 11.96], [0.18, 6.54, 12.01], [2.99, 6.52, 12.11], [1.59, 7.45, 12.47], [4.45, 6.43, 13.05], [-1.17, 9.37, 13.6], [2.81, 4.09, 13.63], [-1.28, 12.64, 13.87], [-2.59, 10.2, 14.15], [1.64, 7.74, 14.18], [4.45, 7.74, 14.18], [0.22, 2.45, 14.2], [1.53, 4.9, 14.48], [-0.0, 11.84, 14.73], [-3.97, 9.37, 14.75], [1.64, 6.43, 15.3], [4.45, 7.43, 15.88], [0.22, 6.5, 16.29], [3.02, 6.54, 16.31], [-0.32, 11.62, 16.41], [-4.08, 9.43, 16.49], [-1.28, 8.9, 16.79], [-0.0, 10.05, 17.06], [-0.0, 12.97, 17.45], [-2.81, 9.09, 17.61], [2.81, 6.17, 18.0], [1.53, 5.03, 18.27], [-1.28, 13.3, 18.57], [2.49, 7.74, 18.65], [0.22, 2.66, 18.75], [-2.59, 10.37, 18.77], [1.64, 3.56, 19.18], [-1.17, 10.3, 19.76], [-1.17, 13.24, 20.3], [-2.81, 7.97, 20.33], [-1.28, 8.77, 20.58], [3.02, 6.32, 20.86], [1.64, 3.87, 20.88], [-1.16, 11.62, 20.88], [0.22, 6.32, 20.9], [-4.08, 8.77, 21.19], [-0.0, 7.97, 21.43], [1.64, 5.5, 21.46], [1.63, 2.56, 21.98], [-1.2, 11.29, 22.59], [0.19, 2.62, 22.93], [-2.65, 10.39, 23.06], [-0.31, 7.78, 23.14], [1.53, 5.6, 23.17], [-1.28, 12.79, 23.46], [0.04, 13.85, 23.8], [-0.02, 9.14, 24.19], [2.83, 5.37, 24.27], [-2.87, 10.18, 24.78], [-4.37, 9.11, 25.33], [-1.29, 9.67, 25.26], [2.44, 4.04, 25.31], [0.21, 6.53, 25.5], [3.07, 6.71, 25.3], [1.64, 7.44, 26.07], [4.37, 6.65, 26.44], [-1.07, 9.75, 27.0], [2.61, 4.25, 26.98], [3.82, 5.42, 27.54], [-2.63, 10.39, 27.49], [-0.84, 8.12, 27.43], [-2.83, 3.97, 7.9], [0.84, 13.99, 7.31], [1.52, 9.03, 7.5], [-4.94, 7.75, 8.01], [-3.77, 5.33, 8.2], [1.75, 10.31, 8.51], [-1.45, 3.57, 9.16], [0.14, 10.54, 9.4], [3.02, 10.15, 9.7], [5.45, 7.74, 9.55], [1.54, 13.3, 9.87], [-1.34, 5.07, 10.07], [-0.02, 6.18, 10.32], [-0.03, 1.43, 10.59], [-2.82, 5.23, 10.99], [2.79, 9.98, 11.35], [1.44, 8.93, 11.57], [4.35, 9.4, 11.85], [2.49, 11.59, 11.96], [0.18, 14.29, 12.01], [-2.62, 6.52, 12.11], [-4.03, 7.45, 12.47], [-1.17, 6.43, 13.05], [-1.17, 1.63, 13.6], [-2.81, 4.09, 13.63], [-1.28, 4.9, 13.87], [3.02, 10.2, 14.15], [-3.97, 7.74, 14.18], [-1.16, 7.74, 14.18], [0.22, 10.2, 14.2], [1.53, 12.64, 14.48], [-0.0, 4.09, 14.73], [1.64, 9.37, 14.75], [-3.97, 6.43, 15.3], [-1.17, 7.43, 15.88], [0.22, 14.24, 16.29], [-2.59, 6.54, 16.31], [-0.32, 3.87, 16.41], [1.53, 9.43, 16.49], [4.34, 8.9, 16.79], [-0.0, 2.3, 17.06], [-0.0, 5.22, 17.45], [2.81, 9.09, 17.61], [-2.81, 6.17, 18.0], [1.53, 12.77, 18.27], [-1.28, 5.56, 18.57], [-3.12, 7.74, 18.65], [0.22, 10.41, 18.75], [3.02, 10.37, 18.77], [1.64, 11.3, 19.18], [-1.17, 2.56, 19.76], [-1.17, 5.5, 20.3], [2.81, 7.97, 20.33], [4.34, 8.77, 20.58], [-2.59, 6.32, 20.86], [1.64, 11.62, 20.88], [-1.16, 3.87, 20.88], [0.22, 14.07, 20.9], [1.53, 8.77, 21.19], [-0.0, 0.22, 21.43], [-3.97, 5.5, 21.46], [1.62, 10.31, 22.0], [-1.2, 3.6, 22.59], [0.2, 10.38, 22.98], [2.98, 10.45, 23.03], [5.39, 7.69, 23.12], [1.56, 13.25, 23.23], [-1.26, 5.07, 23.5], [0.02, 6.21, 23.81], [-0.06, 1.35, 24.03], [-2.75, 5.28, 24.39], [2.76, 10.09, 24.72], [1.46, 9.0, 25.11], [4.31, 9.45, 25.11], [2.72, 11.65, 25.49], [0.21, 14.16, 25.5], [-2.59, 6.71, 25.4], [-4.03, 7.34, 26.13], [-1.19, 6.69, 26.51], [-0.33, 1.76, 26.48], [-2.37, 3.89, 27.18], [-1.72, 5.45, 27.59], [-0.78, 2.96, 27.54], [4.92, 8.07, 27.38], [0.88, 2.05, 40.26], [-2.55, 10.23, 40.62], [-2.63, 10.15, 38.34], [0.8, 1.98, 38.09], [0.87, 2.03, 35.89], [-2.55, 10.21, 36.08], [-2.85, 10.13, 33.87], [0.56, 1.8, 33.78], [0.72, 1.9, 31.65], [-2.75, 10.12, 31.66], [-2.94, 9.93, 29.39], [0.62, 1.73, 29.52], [-1.61, 3.77, 40.26], [0.57, 4.2, 40.62], [0.49, 4.13, 38.34], [-1.7, 3.7, 38.09], [-1.63, 3.75, 35.89], [0.57, 4.19, 36.08], [0.46, 3.99, 33.78], [-1.8, 3.57, 33.82], [-1.99, 3.73, 31.72], [0.3, 4.07, 31.53], [0.22, 4.13, 29.19], [-1.83, 3.57, 29.72], [1.5, 13.24, 40.26], [-1.93, 5.92, 40.62], [-2.01, 5.85, 38.34], [1.42, 13.16, 38.09], [1.49, 13.22, 35.89], [-1.93, 5.91, 36.08], [-2.28, 5.74, 33.91], [1.14, 13.0, 33.68], [1.36, 13.0, 31.48], [-2.04, 5.88, 31.69], [-2.31, 5.81, 29.52], [1.22, 13.17, 29.25], [4.62, 7.22, 40.26], [-4.42, 7.65, 40.62], [-4.5, 7.57, 38.34], [4.54, 7.14, 38.09], [4.61, 7.2, 35.89], [-4.42, 7.63, 36.08], [-4.65, 7.41, 33.87], [4.38, 6.95, 33.76], [4.32, 7.04, 31.62], [-4.74, 7.41, 31.66], [-4.75, 7.44, 28.77], [4.45, 7.05, 29.6], [2.13, 8.94, 40.26], [4.31, 9.37, 40.62], [4.23, 9.29, 38.34], [2.05, 8.86, 38.09], [2.11, 8.92, 35.89], [4.31, 9.35, 36.08], [3.97, 9.1, 33.93], [1.86, 8.74, 33.61], [1.99, 8.82, 31.36], [4.13, 9.24, 31.59], [4.08, 9.17, 29.27], [1.95, 8.59, 29.17], [-0.37, 10.66, 40.26], [1.82, 11.09, 40.62], [1.73, 11.01, 38.34], [-0.45, 10.58, 38.09], [-0.38, 10.64, 35.89], [1.82, 11.07, 36.08], [1.52, 10.89, 33.9], [-0.64, 10.41, 33.62], [-0.62, 10.45, 31.32], [1.53, 10.86, 31.61], [1.64, 10.92, 29.27], [-0.06, 10.63, 28.11], [2.75, 4.63, 40.26], [-0.68, 12.81, 40.62], [-0.76, 12.74, 38.34], [2.67, 4.56, 38.09], [2.74, 4.61, 35.89], [-0.68, 12.79, 36.08], [-0.97, 12.51, 33.92], [2.54, 4.52, 33.53], [2.53, 4.44, 31.19], [-0.89, 12.62, 31.54], [-0.76, 12.51, 29.3], [1.31, 4.95, 27.78], [0.26, 6.35, 40.26], [2.44, 6.79, 40.62], [2.36, 6.71, 38.34], [0.17, 6.28, 38.09], [0.24, 6.34, 35.89], [2.44, 6.77, 36.08], [2.14, 6.6, 33.89], [-0.05, 6.08, 33.75], [0.22, 6.29, 31.62], [2.25, 6.61, 31.56], [2.25, 6.4, 28.9], [-0.03, 6.28, 29.59], [-2.24, 8.08, 40.26], [-0.05, 8.51, 40.62], [-0.14, 8.43, 38.34], [-2.32, 8.0, 38.09], [-2.25, 8.06, 35.89], [-0.06, 8.49, 36.08], [-0.24, 8.27, 33.84], [-2.45, 7.96, 33.76], [-2.62, 7.95, 31.59], [-0.3, 8.34, 31.59], [-0.09, 8.42, 29.3], [-2.82, 7.82, 29.48]], "largest_force_eV_per_A": 0.246}, "notes_on_the_results": {"warnings": ["Si₃N₄'s bare levels, and so the dipole, are those of its partly filled plane, and may be far from a real surface's. So may the line-up, where the crystals hardly bond.", "The joined cell has rearranged, moving an atom of N in Si₃N₄ by 1.9 Å and an atom of N in TaN by 2.1 Å, and another search could end elsewhere.", "The crystals have begun to react or mix, and the values include that. These atoms have lost at least half of their shortest bonds to their own crystal, and are bonded to the other: 1 N of TaN (from Ta to Si).", "Alone, the slab of Si₃N₄ has rearranged, moving an atom of N by 1.2 Å. Its bare levels are that slab's, and the work is measured against it."]}, "run_times": ["structure search with the learned potential PET-MAD and D3 (276 atoms): 1,019 s on 16 vCPUs (Intel Xeon).", "r²SCAN+rVV10 potentials and edges of a bulk crystal in our DFT code (28 atoms): 8 s on 16 vCPUs (AMD EPYC).", "HSE06 band edges of a bulk crystal in our DFT code (28 atoms): 12 s on 16 vCPUs (AMD EPYC).", "r²SCAN+rVV10 relaxation of a slab in our DFT code, 5 runs (108 to 276 atoms): 112 to 2,535 s each on 16 vCPUs (AMD EPYC, Intel Xeon).", "r²SCAN+rVV10 single point of a slab in our DFT code, 2 runs (276 atoms): 416 to 562 s each on 60 vCPUs (Intel Xeon).", "r²SCAN+rVV10 single point of a slab in our DFT code, 3 runs (108 to 168 atoms): 155 to 271 s each on 16 vCPUs (Intel Xeon)."]}